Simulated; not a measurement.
{"property": "nucleation of a metal on a surface: a small cluster, flat against heaped", "metal": "In", "atoms": 6, "substrate": "β-Si₃N₄(10-10) with 4.5 NH₂ and 4.5 NH per nm²", "series": ["In clusters on β-Si₃N₄(10-10) with 4.5 NH₂ and 4.5 NH per nm², by the number of atoms", "Clusters of 6 atoms on β-Si₃N₄(10-10) with 4.5 NH₂ and 4.5 NH per nm², by the metal", "Clusters of 6 In atoms, by the substrate"], "slab": "The slab was cut from the bulk crystal, with six planes of Si. Its lowest layers are held at the bulk's places, and their cut bonds are capped with H. Its top was annealed with the learned potential PET-MAD-S 1.6, and r²SCAN+rVV10 then chose among several forms. Its cell has 120 atoms.", "method": "Plane-wave PAW DFT, with a dipole correction, a 2×2 k-mesh and 0.03 eV of Gaussian smearing, from which the energies are extrapolated to none. r²SCAN+rVV10 (cutoff 510 eV) chose the structures. PBEsol (510 eV) and rev-vdW-DF2 (510 eV) relaxed those again wherever they give a value, with no wider search. All are on r²SCAN+rVV10's lattice. HSE06+D3(BJ) (510 eV) gives single points on r²SCAN+rVV10's structures. In the DFT code each final energy had a search for lower electronic states with collinear spins, which doesn't try every magnetic order. There is no spin–orbit, zero-point or thermal term, and no vibrations were calculated. The free atom is in each method's lowest state, which needn't be the real atom's.", "search": "The learned potentials PET-MAD-S v1.6.0 and PET-OMat-S v1.0.0 (with D3) and a third one relaxed 550 random, grown and altered starts, and any that split or came within 4.3 Å of its periodic image was dropped. r²SCAN+rVV10 at 450 eV on a 1×1 k-mesh shifted off Γ began to relax 22 of their low structures, and went on with 10, of which 5 had the full settings. A potential also chose some of the relaxations' steps, but every structure here ends on DFT's own forces (at most 0.06 eV/Å, or 0.08 in the other relaxed methods).", "definitions": "A cluster is heaped if an atom sits on top of others, or stands over 1.2 Å above one and clearly further from the slab, so an upright one counts. Any other is called flat, and can be tilted, puckered or even three-dimensional. Either may be a saddle. One under which a bond of the slab has parted counts apart, as reacted. Reactions, alloying and defects weren't searched for. But for their difference, the energies are of the lower of flat and heaped, and a positive binding is a gain.", "known_errors": "This method missed our own marks against measurements. In r²SCAN+rVV10, dimers' binding on metals had a median error of 47% (0.09 eV; always guessing the measured median gives 34%), too strong in 6 of 14, with the right sign in 10 of 11 changes over 0.1 eV. Lone atoms' binding, nearly all on metals, had a median error of 26% (0.53 eV; always guessing the measured median gives 15%), too strong in 21 of 26, with the right sign in 48 of 62 changes over 0.1 eV. Whether the flat cluster of six is the lower gave the observed wetting in 50 of 59 pairs, and wrongly said 'wets' in 9 and 'does not wet' in 0, while guessing that metals alone are wetted gets 50. No nitride, silica or passivated face was among these. A search of twice the effort from another seed, on 25 random pairs of this sort, ended over 0.1 eV lower for 8 of 129 structures and as much higher for 1 (by at most 1.2 eV, or 11% of that one's binding against free atoms). It found 6 forms that the first hadn't, and missed 3. With a denser mesh (and a metal one layer thicker) or a wider sheet, the binding per atom of 12 clusters of four against free atoms moved by at most 0.09 eV (2%). Heaped less flat moved by at most 0.11 eV (10% of its mean size), but for one case whose new search missed the lowest heap, by 2.0 eV.", "note": "Its flat form's atoms differ in height by 1.6 Å, so that form isn't a level layer.", "energies_eV": {"heaped less flat, for the whole cluster (positive if flat is lower)": {"r²SCAN+rVV10": -1.07, "PBEsol": -1.33, "rev-vdW-DF2": -1.03, "HSE06+D3(BJ)": -0.67}, "binding per atom, against lone adatoms": {"r²SCAN+rVV10": 0.99, "PBEsol": 1.16, "rev-vdW-DF2": 0.95, "HSE06+D3(BJ)": 0.79}, "binding of the last atom, against a lone adatom": {"r²SCAN+rVV10": 1.5, "PBEsol": 1.9, "rev-vdW-DF2": 1.51}, "binding per atom, against free atoms": {"r²SCAN+rVV10": 1.88, "PBEsol": 1.92, "rev-vdW-DF2": 1.73, "HSE06+D3(BJ)": 1.85}, "binding against two clusters, of 4 and 2 atoms": {"r²SCAN+rVV10": 1.51, "PBEsol": 1.99, "rev-vdW-DF2": 1.52, "HSE06+D3(BJ)": 1.09}, "binding against two clusters, of 3 and 3 atoms": {"r²SCAN+rVV10": 1.9, "PBEsol": 2.3, "rev-vdW-DF2": 1.94}}, "agreement_on_the_sign": {"heaped less flat, for the whole cluster (positive if flat is lower)": "all 4 methods agree", "binding per atom, against lone adatoms": "all 4 methods agree"}, "changes_of_form": ["Of the flat structures that r²SCAN+rVV10 followed, 6 became heaped and 1 came too near its periodic image. So the one that is given may be barely stable, or a saddle."], "structures_in_r²SCAN+rVV10": {"surface_cell_ang": [[11.56, 0.0], [-1.57, 11.45]], "flat": {"shape": "planar", "raised_atoms": 0, "distances_between_neighbours_ang": [2.86, 2.91, 2.99, 3.01, 3.04, 3.07, 3.12, 3.21, 3.43], "each_atom's_nearest_in_the_slab_ang": ["H 2.58, N 2.73, H 2.91", "H 2.68, N 2.69, H 2.87", "H 2.60, H 2.82, N 2.93, H 2.94", "H 2.74", "H 2.77, N 2.82, H 2.88, H 3.18", "H 2.55, N 2.61, H 2.84"], "heights_over_the_clean_slab's_highest_atom_but_H_ang": [0.49, 2.06, 0.65, 1.23, 1.56, 1.85], "largest_move_of_a_slab_atom_but_H_ang": 0.23, "bader_charge_e": 0.14, "atoms'_Hirshfeld_moments_muB": [0.0, 0.0, 0.0, 0.0, 0.0, 0.0], "moment_of_the_cell_muB": 0.0, "highest_filled_and_lowest_empty_level_on_the_mesh_from_the_vacuum_eV": [-3.87, -3.3], "binding_within_the_cluster_lifted_off_and_frozen_eV": 8.68, "binding_of_that_frozen_cluster_to_the_slab_eV": 1.5, "distance_to_its_periodic_image_ang": 6.5, "atoms_from_its_middle_ang": ["In -1.54 -0.23 -0.82", "In -0.55 2.18 0.75", "In 0.51 -2.28 -0.66", "In -3.42 2.27 -0.08", "In 3.44 -2.21 0.25", "In 1.56 0.27 0.55"], "nearest_slab_atoms_ang": ["H 1.73 2.31 -0.98", "H -0.46 -0.90 -3.06", "H 1.62 -2.73 -2.97", "N 2.57 1.81 -1.30", "H -0.54 4.18 -1.03", "N 0.35 3.70 -1.28", "N -1.13 -0.26 -3.51", "H -3.17 1.34 -2.64", "H 5.96 -2.49 -0.89", "N 4.71 -0.22 -1.29", "H -1.92 -3.71 -0.74", "H 4.05 0.39 -0.82", "N 1.02 -2.12 -3.54", "H -4.08 -1.80 -0.71", "H 0.26 -5.31 -0.81", "H 3.36 2.32 -0.92", "H 1.08 4.30 -0.89", "H 5.61 -0.15 -0.83", "H -5.32 3.25 -2.64", "H -2.78 5.46 -0.94"]}, "heaped": {"shape": "three-dimensional", "raised_atoms": 3, "distances_between_neighbours_ang": [2.83, 2.85, 2.85, 2.91, 2.94, 2.98, 3.07, 3.08, 3.29, 3.36, 3.62, 3.85], "each_atom's_nearest_in_the_slab_ang": ["H 4.66", "H 4.83", "H 2.69", "N 2.34, N 2.38", "H 3.51", "H 2.98, H 3.01, H 3.24"], "heights_over_the_clean_slab's_highest_atom_but_H_ang": [3.92, 4.19, 1.36, 1.12, 3.6, 1.67], "largest_move_of_a_slab_atom_but_H_ang": 0.21, "bader_charge_e": -0.03, "atoms'_Hirshfeld_moments_muB": [0.0, 0.0, 0.0, 0.0, 0.0, 0.0], "moment_of_the_cell_muB": 0.0, "highest_filled_and_lowest_empty_level_on_the_mesh_from_the_vacuum_eV": [-4.36, -3.22], "binding_within_the_cluster_lifted_off_and_frozen_eV": 9.24, "binding_of_that_frozen_cluster_to_the_slab_eV": 2.01, "distance_to_its_periodic_image_ang": 8.3, "atoms_from_its_middle_ang": ["In -1.13 1.30 1.28", "In 0.61 -1.86 1.55", "In 0.67 -1.52 -1.28", "In 0.10 1.71 -1.52", "In 1.66 0.79 0.96", "In -1.92 -0.42 -0.97"], "nearest_slab_atoms_ang": ["N 2.14 1.99 -2.61", "N -0.07 3.81 -2.62", "H 0.51 -1.94 -3.93", "H 2.54 2.83 -2.20", "H 0.64 4.38 -2.15", "H 2.78 1.22 -2.34", "H -0.97 4.24 -2.34", "H -4.46 -1.57 -2.02", "H -1.43 -0.22 -3.94", "H 3.65 -0.83 -2.30", "H -2.16 -3.45 -2.08"]}}, "states_in_HSE06+D3(BJ)": {"flat": {"moment_of_the_cell_muB": 0.0, "highest_filled_and_lowest_empty_level_on_the_mesh_from_the_vacuum_eV": [-3.89, -3.03]}, "heaped": {"moment_of_the_cell_muB": 0.0, "highest_filled_and_lowest_empty_level_on_the_mesh_from_the_vacuum_eV": [-4.4, -3.0]}, "clean slab": {"band_edges_from_the_vacuum_on_a_2x2_mesh_through_Gamma_eV": [-5.44, -0.76]}, "D3's_part_of_heaped_less_flat_which_can_jump_with_coordination_eV": 0.94}, "lone_adatom": {"binding_against_the_free_atom_eV": {"r²SCAN+rVV10": 0.88, "PBEsol": 0.76, "rev-vdW-DF2": 0.78, "HSE06+D3(BJ)": 1.06}, "in_r²SCAN+rVV10": {"each_atom's_nearest_in_the_slab_ang": ["N 2.60, H 2.81, H 2.81, H 2.87"], "heights_over_the_clean_slab's_highest_atom_but_H_ang": [0.57], "largest_move_of_a_slab_atom_but_H_ang": 0.11, "bader_charge_e": 0.07, "atoms'_Hirshfeld_moments_muB": [0.6], "moment_of_the_cell_muB": 1.0, "highest_filled_and_lowest_empty_level_on_the_mesh_from_the_vacuum_eV": [-2.59, -1.37]}}, "free_atom's_unpaired_electrons": {"r²SCAN+rVV10": 1.0, "PBEsol": 1.0, "rev-vdW-DF2": 1.0, "HSE06+D3(BJ)": 1.0}, "clean_slab_in_r²SCAN+rVV10": {"band_edges_from_the_vacuum_on_a_2x2_mesh_through_Gamma_eV": [-4.8, -0.71]}, "other_runs": "Those of the lone adatom, the clean slab and the other references are in this pair's record of two atoms, and each smaller cluster's in its own.", "run_times": ["relaxations with a learned potential, and not DFT, 5 runs (126 atoms): 1 to 64 s each on one shared H100.", "search for a cluster's structures on the learned potential PET-MAD-S v1.6.0 (126 atoms): 1,092 s on 8 vCPUs (Intel Xeon).", "search for a cluster's structures on the learned potential PET-OMat-S v1.0.0 (126 atoms): 838 s on 8 vCPUs (Intel Xeon).", "r²SCAN+rVV10 points of a first look at a cluster, in the DFT code, 7 runs (126 atoms): 11 to 17 s each on one H100.", "r²SCAN+rVV10 points of a first look at a cluster (first steps chosen on PET-MAD-S v1.6.0, corrected to them), in the DFT code, 7 runs (126 atoms): 22 to 30 s each on one H100.", "r²SCAN+rVV10 points of a first look at a cluster (first steps chosen on PET-OMat-S v1.0.0, corrected to them), in the DFT code, 8 runs (126 atoms): 18 to 28 s each on one H100.", "r²SCAN+rVV10 points that relax a cluster (first steps chosen on PET-OMat-S v1.0.0, corrected to them), in the DFT code, 5 runs (126 atoms): 23 to 71 s each on one H100.", "r²SCAN+rVV10 points that relax a cluster (first steps chosen on PET-MAD-S v1.6.0, corrected to them), in the DFT code, 2 runs (126 atoms): 29 to 65 s each on one H100.", "r²SCAN+rVV10 points that relax a cluster, in the DFT code, 3 runs (126 atoms): 10 to 11 s each on one H100.", "r²SCAN+rVV10 points that relax a cluster, with the search for lower states (first steps chosen on PET-OMat-S v1.0.0, corrected to them), in the DFT code (126 atoms): 61 s on one H100.", "r²SCAN+rVV10 points that relax a cluster, with the search for lower states, in the DFT code, 5 runs (126 atoms): 24 to 43 s each on one H100.", "r²SCAN+rVV10 points that relax a cluster, with the search for lower states (first steps chosen on PET-MAD-S v1.6.0, corrected to them), in the DFT code (126 atoms): 37 s on one H100.", "PBEsol points that relax a cluster, with the search for lower states (first steps chosen on PET-MAD-S v1.6.0, corrected to them), in the DFT code (126 atoms): 33 s on one H100.", "rev-vdW-DF2 points that relax a cluster, with the search for lower states (first steps chosen on PET-MAD-S v1.6.0, corrected to them), in the DFT code (126 atoms): 42 s on one H100.", "HSE06+D3(BJ) single point of a cluster on its slab, with the search for lower states, in the DFT code, 2 runs (126 atoms): 41 to 43 s each on one H100.", "r²SCAN+rVV10 single points of a cluster lifted off its slab, with the search for lower states, in the DFT code, 2 runs (6 atoms): 11 to 15 s each on one H100.", "PBEsol points that relax a cluster, with the search for lower states, in the DFT code (126 atoms): 21 s on one H100.", "rev-vdW-DF2 points that relax a cluster, with the search for lower states, in the DFT code (126 atoms): 27 s on one H100."]}